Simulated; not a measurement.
{"series": "Wet etching by F⁻, with 3 further water molecules: MH–M′ in a ten-atom cage, as on a (111) face", "what_changes": "the elements", "about": "These values are gathered from the members' own records, and the series may have further members that aren't given here. A pair of members is compared in the methods that have both. The methods disagree on it if two put it in opposite orders, each by more than any stated margin, and it's otherwise too close to tell if one is within that margin. Signs are counted likewise. A percentage is null where the mean size is within the margin. Agreement between methods doesn't show that they're right.", "quantities": [{"quantity": "the free-energy barrier at 25 °C, in kJ/mol, as the largest rise from the separate reactants, their complex or an intermediate", "methods_and_checks": ["Each cluster is a free molecule, whose name gives the bond that breaks after a dash, or as atoms 1 and 2 of its SMILES, and one step's rate isn't a film's etch rate. The functionals' values are def2-TZVPD single points by PySCF 2.15.1, in SMD water unless another continuum is named, on B3LYP-D4's structures, which a learned potential proposed, and with B3LYP-D4's vibrations. Any CCSD(T) is Psi4 1.11's DLPNO, with MP2's correction to the basis limit and ωB97M-V's solvation. The separate reactants are the cluster alone, and the etchant with its waters, each at 1 mol/L but for water, which is pure. Every method's barrier is along the path whose top is the lowest found by ωB97M-V, though it may start from a minimum beside that path, and every method's highest free energy is on that same path, which needn't be the lowest by the other methods. These calculations missed their check against measurements. ωB97M-V's barriers are 13 kJ/mol (17%) off on average for molecules in water, and order 49 of 53 clearly different pairs rightly, but its differences are about as far off as the measured ones are large. Against films' etch rates it's 27 kJ/mol (30%) off for Si, Ge and their compounds, and 44 (54%) too low for metals' oxides. It orders only 24 of 35 clear pairs of films rightly, and wrongly makes nitride faster than silica in dilute HF, and Ge slower than Si in H₂O₂."], "members": [{"member": "SiH–Si at a corner of a ten-atom cage cut from silicon and capped with H, as on a (111) face", "note": "Associative.", "ωB97M-V": 103.5, "PBE0-D3(BJ)": 116.5, "r²SCAN-D4": 110.3, "LC-ωPBE-D3(BJ)": 132.9, "ωB97M-V in C-PCM": 99.4}, {"member": "SiH–Ge at a corner of a ten-atom cage cut from silicon and capped with H, as on a (111) face, with Si elsewhere", "note": "Associative.", "ωB97M-V": 91.8, "PBE0-D3(BJ)": 106.5, "r²SCAN-D4": 88.6, "LC-ωPBE-D3(BJ)": 114.2, "ωB97M-V in C-PCM": 86.8}, {"member": "GeH–Si at a corner of a ten-atom cage cut from silicon and capped with H, as on a (111) face, with Si elsewhere", "note": "Direct.", "ωB97M-V": 169.2, "PBE0-D3(BJ)": 177.6, "r²SCAN-D4": 171.1, "LC-ωPBE-D3(BJ)": 189.9, "ωB97M-V in C-PCM": 166.8}, {"member": "GeH–Ge at a corner of a ten-atom cage cut from germanium and capped with H, as on a (111) face", "note": "Direct.", "ωB97M-V": 160.2, "PBE0-D3(BJ)": 167.9, "r²SCAN-D4": 148.1, "LC-ωPBE-D3(BJ)": 177.6, "ωB97M-V in C-PCM": 149.5}], "agreement": {"margin": 4.0, "all methods": {"on_each_member's_sign": {"agree": 4, "disagree": 0}, "on_each_pair's_order": {"agree": 6, "disagree": 0}}, "PBE0-D3(BJ) against ωB97M-V": {"on_each_member's_sign": {"agree": 4, "disagree": 0}, "on_each_pair's_order": {"agree": 6, "disagree": 0}, "mean_difference": 11.0, "mean_absolute_difference_as_percent_of_the_mean_size": 8.3, "mean_absolute_difference_in_changes_between_members_as_percent_of_their_mean_size": 8.9}, "r²SCAN-D4 against ωB97M-V": {"on_each_member's_sign": {"agree": 4, "disagree": 0}, "on_each_pair's_order": {"agree": 6, "disagree": 0}, "mean_difference": -1.65, "mean_absolute_difference_as_percent_of_the_mean_size": 4.6, "mean_absolute_difference_in_changes_between_members_as_percent_of_their_mean_size": 21.4}, "LC-ωPBE-D3(BJ) against ωB97M-V": {"on_each_member's_sign": {"agree": 4, "disagree": 0}, "on_each_pair's_order": {"agree": 6, "disagree": 0}, "mean_difference": 22.5, "mean_absolute_difference_as_percent_of_the_mean_size": 17.1, "mean_absolute_difference_in_changes_between_members_as_percent_of_their_mean_size": 13.0}, "ωB97M-V in C-PCM against ωB97M-V": {"on_each_member's_sign": {"agree": 4, "disagree": 0}, "on_each_pair's_order": {"agree": 6, "disagree": 0}, "mean_difference": -5.55, "mean_absolute_difference_as_percent_of_the_mean_size": 4.2, "mean_absolute_difference_in_changes_between_members_as_percent_of_their_mean_size": 8.9}}}, {"quantity": "the path's highest free energy above the separate reactants at 25 °C, in kJ/mol", "methods_and_checks": ["Each cluster is a free molecule, whose name gives the bond that breaks after a dash, or as atoms 1 and 2 of its SMILES, and one step's rate isn't a film's etch rate. The functionals' values are def2-TZVPD single points by PySCF 2.15.1, in SMD water unless another continuum is named, on B3LYP-D4's structures, which a learned potential proposed, and with B3LYP-D4's vibrations. Any CCSD(T) is Psi4 1.11's DLPNO, with MP2's correction to the basis limit and ωB97M-V's solvation. The separate reactants are the cluster alone, and the etchant with its waters, each at 1 mol/L but for water, which is pure. Every method's barrier is along the path whose top is the lowest found by ωB97M-V, though it may start from a minimum beside that path, and every method's highest free energy is on that same path, which needn't be the lowest by the other methods. These calculations missed their check against measurements. ωB97M-V's barriers are 13 kJ/mol (17%) off on average for molecules in water, and order 49 of 53 clearly different pairs rightly, but its differences are about as far off as the measured ones are large. Against films' etch rates it's 27 kJ/mol (30%) off for Si, Ge and their compounds, and 44 (54%) too low for metals' oxides. It orders only 24 of 35 clear pairs of films rightly, and wrongly makes nitride faster than silica in dilute HF, and Ge slower than Si in H₂O₂."], "members": [{"member": "SiH–Si at a corner of a ten-atom cage cut from silicon and capped with H, as on a (111) face", "ωB97M-V": 103.5, "PBE0-D3(BJ)": 116.5, "r²SCAN-D4": 110.3, "LC-ωPBE-D3(BJ)": 132.9, "ωB97M-V in C-PCM": 99.4}, {"member": "SiH–Ge at a corner of a ten-atom cage cut from silicon and capped with H, as on a (111) face, with Si elsewhere", "ωB97M-V": 91.8, "PBE0-D3(BJ)": 106.5, "r²SCAN-D4": 88.6, "LC-ωPBE-D3(BJ)": 114.2, "ωB97M-V in C-PCM": 86.8}, {"member": "GeH–Si at a corner of a ten-atom cage cut from silicon and capped with H, as on a (111) face, with Si elsewhere", "ωB97M-V": 169.2, "PBE0-D3(BJ)": 177.6, "r²SCAN-D4": 171.1, "LC-ωPBE-D3(BJ)": 189.9, "ωB97M-V in C-PCM": 166.8}, {"member": "GeH–Ge at a corner of a ten-atom cage cut from germanium and capped with H, as on a (111) face", "ωB97M-V": 160.2, "PBE0-D3(BJ)": 167.9, "r²SCAN-D4": 148.1, "LC-ωPBE-D3(BJ)": 177.6, "ωB97M-V in C-PCM": 149.5}], "agreement": {"margin": 4.0, "all methods": {"on_each_member's_sign": {"agree": 4, "disagree": 0}, "on_each_pair's_order": {"agree": 6, "disagree": 0}}, "PBE0-D3(BJ) against ωB97M-V": {"on_each_member's_sign": {"agree": 4, "disagree": 0}, "on_each_pair's_order": {"agree": 6, "disagree": 0}, "mean_difference": 11.0, "mean_absolute_difference_as_percent_of_the_mean_size": 8.3, "mean_absolute_difference_in_changes_between_members_as_percent_of_their_mean_size": 8.9}, "r²SCAN-D4 against ωB97M-V": {"on_each_member's_sign": {"agree": 4, "disagree": 0}, "on_each_pair's_order": {"agree": 6, "disagree": 0}, "mean_difference": -1.65, "mean_absolute_difference_as_percent_of_the_mean_size": 4.6, "mean_absolute_difference_in_changes_between_members_as_percent_of_their_mean_size": 21.4}, "LC-ωPBE-D3(BJ) against ωB97M-V": {"on_each_member's_sign": {"agree": 4, "disagree": 0}, "on_each_pair's_order": {"agree": 6, "disagree": 0}, "mean_difference": 22.5, "mean_absolute_difference_as_percent_of_the_mean_size": 17.1, "mean_absolute_difference_in_changes_between_members_as_percent_of_their_mean_size": 13.0}, "ωB97M-V in C-PCM against ωB97M-V": {"on_each_member's_sign": {"agree": 4, "disagree": 0}, "on_each_pair's_order": {"agree": 6, "disagree": 0}, "mean_difference": -5.55, "mean_absolute_difference_as_percent_of_the_mean_size": 4.2, "mean_absolute_difference_in_changes_between_members_as_percent_of_their_mean_size": 8.9}}}]}